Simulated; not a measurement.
{"formula": "TiNi2Ga5", "space_group": "I4/mmm", "property": "orbital make-up of the electronic states", "method": {"name": "r²SCAN, with Löwdin's projections of the states", "program": "our DFT code", "known_error": "In our tests on 61 crystals, our DFT code and VASP agreed within 0.05 eV on a centre and 1 point on a share nine times in ten, but another choice of orbitals often changes a share by 10 to 60% of itself, and typically moves a centre by 0.1 eV, or by 0.3 for an early metal's d and 0.7 for a metal's p."}, "notes": ["Our DFT code projects the states on free atoms' orbitals, made orthogonal by Löwdin's method, and our own script averages over energy, so counts and shares are approximate.", "A shell's centre is the mean energy of the middle 80% of its filled states, over all its element's atoms, and its marks are the means around their 10% and 90% points. Its count includes its share of the bonds, so a formally empty shell has one too.", "Energies are from the Fermi level, and states are counted down to −12 eV, or −17 for Ti 3d, Ga 4s and Ga 4p. A shell may have gaps between its marks, so its centre is a mean and needn't be a level. Weight in a distant band can pull a mark far out, and the centre too.", "Densities of states are of both spins, and are converged to about 5%, except beside narrow peaks and in dips. Those at the Fermi level are averaged over about 0.1 eV, so beside a steep edge they take in its tail.", "The rest of the states lies in shells that aren't named, such as most elements' outer s, or in no orbital, as between the atoms. Most metals' empty p shells aren't projected on, so their neighbours' counts and shares take in part of that weight."], "values": {"filled_shells": {"Ti 3d": {"electrons_per_atom": 3.1, "centre_eV": -1.92, "lower_mark_eV": -5.5, "upper_mark_eV": -0.3}, "Ni 3d": {"electrons_per_atom": 8.9, "centre_eV": -2.25, "lower_mark_eV": -3.9, "upper_mark_eV": -1.0}, "Ga 4s": {"electrons_per_atom": 1.0, "centre_eV": -7.26, "lower_mark_eV": -10.9, "upper_mark_eV": -3.0}, "Ga 4p": {"electrons_per_atom": 2.2, "centre_eV": -4.51, "lower_mark_eV": -9.4, "upper_mark_eV": -1.2}}, "states_at_the_fermi_level_per_eV_per_atom": 0.28, "mean_states_per_eV_per_atom_in_ranges_from_the_fermi_level": {"−1.5 to 0 eV": 0.53, "−0.3 to 0 eV": 0.39, "0 to 0.3 eV": 0.21, "0 to 1.5 eV": 0.45}, "shares_at_the_fermi_level_percent": {"Ni 3d": 41, "Ga 4p": 27, "Ti 3d": 24, "Ga 4s": 5, "the rest": 4}, "states_at_the_fermi_level_per_eV_per_atom_of_its_element": {"Ti 3d": 0.52, "Ni 3d": 0.45, "Ga 4s": 0.024, "Ga 4p": 0.12}}, "structure": {"cell": {"a": 3.886, "c": 14.481}, "sites": [["Ti", "2a", 0, 0, 0], ["Ni", "4e", 0, 0, 0.2396], ["Ga", "2b", 0, 0, 0.5], ["Ga", "8g", 0, 0.5, 0.1417]], "relaxed_in": "r²SCAN", "starting_structure": "a guess, made by putting other elements into a structure that a learned potential had relaxed, and scaling its cell"}, "ground_state": {"method": "r²SCAN", "program": "our DFT code", "energy_above_hull_meV_per_atom": 54, "magnetic_order": "none"}, "notes_on_the_results": {"notes": ["Within 1.5 eV of the Fermi level the density of states, per eV and atom and averaged over about 0.1 eV, is highest (1.09) at the lower end of that range. Within 1.5 eV of the Fermi level it is lowest (0.21) at +0.15 eV."]}, "run_times": {"this_property": ["Our DFT code, r²SCAN single point with density of states (8 atoms, 10×10×10 k-mesh, 18×18×18 k-mesh for the density of states): 33 s on 16 vCPUs (Intel Xeon)."]}}